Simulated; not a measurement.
{"material": "Pmc2₁ AlGaN₂(100) [wurtzite (11-20)] on P2₁/m HfSe₃(001)", "family": "junctions of semiconductors and insulators", "design": {"substrate": "HfSe3", "film": "AlGaN2", "fit": 1}, "method": "One abrupt interface between two stoichiometric slabs in vacuum, at 0 K, with the film strained to the substrate. Indices are on the axes of each space group's standard setting. Each crystal was relaxed beforehand in r²SCAN+rVV10 in VASP. The learned potential PET-MAD ranked its faces and endings, and with D3 chose the arrangement, and but for magnetic metals and some other magnets set the film's thinning and inner displacements and each slab's far face, which DFT holds as they are. r²SCAN+rVV10 in our DFT code (PAW, 480 eV, dipole correction) relaxed up to 6 Å on each side of the interface, and the same atoms of each slab alone, for up to three pairs of endings. The values are those of the pair with the highest work of separation less the cost of its two cuts, which is the potential's less what the bare slabs gain in DFT. Band edges are those of the unstrained bulk crystals in HSE06, plus any spin–orbit shift from r²SCAN in VASP, lined up by the atoms' potentials in each slab's middle, and followed to the interface along any field there.", "check_against_measurements": {"summary": "The valence offsets were compared with published measurements on 103 pairs, whatever face was measured, and the conduction offsets on 40, many of them derived from measured gaps. They were 0.91 and 0.93 eV off (root mean square). Half of the valence offsets were within 0.38 eV, but 19 missed by over 1 eV, and the worst by 3.9 eV. Sorted afterwards, those with a face that is said to be made neutral by a partly filled plane, or with a warning of a field, did no better than predicting no change, and those with a gap of over 6 eV were about 1.2 eV off. The work and the dipole are unchecked. About a fifth of the library was added after this comparison: most of its magnets, ordered alloys and semimetals, every crystal of over 24 atoms, and those with Pr, Nd or a noble gas.", "properties": {"valence offset": {"bar": "missed, with a mean error in a change of 0.92 eV, against a bar of 0.35 and 1.76 for predicting no change", "least_change_taken_as_resolved": "0.95 eV"}, "conduction offset": {"bar": "missed, with a mean error in a change of 0.70 eV, against a bar of 0.35 and 1.42 for predicting no change", "least_change_taken_as_resolved": "0.95 eV"}}}, "warnings": ["Under this face, AlGaN₂'s ordered cell has planes with unlike shares of Ga and Al, where a random alloy's are alike. So its bare levels and the values belong to this ordering and ending, and needn't be the alloy's.", "AlGaN₂ is a small ordered cell, which stands for a crystal whose mixed atoms are usually disordered. Its gap and band edges may differ from a random one's by a few tenths of an eV.", "Nothing tests how far the two crystals would react in time, or whether this interface could be grown. Other faces, endings or oxygen contents can give very different values."], "substrate": {"formula": "HfSe3", "space_group": "P2_1/m", "lattice_lengths_A": [5.377, 3.723, 9.495], "face": "(001)", "cells_in_the_ending": 1, "outer_planes_before_relaxing": "Se₂, Hf at 1.6 Å, Se at 2.6 Å", "on_the_relaxed_bare_face": "each element's outermost atom lies at a depth of 0.0 Å for Se and 1.6 Å for Hf", "hse06_gap_eV": 0.83, "r2scan_rvv10_gap_without_spin_orbit_coupling_eV": 0.45, "spin_orbit_coupling_included": true, "bare_ionisation_energy_eV": 5.64, "bare_electron_affinity_eV": 4.82}, "film": {"formula": "AlGaN2", "space_group": "Pmc2_1", "lattice_lengths_A": [3.141, 5.435, 5.088], "face": "(100)", "cells_in_the_ending": 1, "outer_planes_before_relaxing": "Ga₂N₂, Al₂N₂ at 1.6 Å", "on_the_relaxed_bare_face": "each element's outermost atom lies at a depth of 0.0 Å for N, 0.2 Å for Ga and 1.5 Å for Al", "note": "The lattice lengths are the unstrained crystal's, and the bare levels the strained film's.", "hse06_gap_eV": 4.39, "r2scan_rvv10_gap_without_spin_orbit_coupling_eV": 3.55, "spin_orbit_coupling_included": true, "bare_ionisation_energy_eV": 6.89, "bare_electron_affinity_eV": 2.5}, "fit": "3 cells of AlGaN₂(100) on 4 of HfSe₃(001), with [010] along [100], in 80.1 Å² and 240 atoms; the film is strained by −1.1% and −2.4% in the plane and +1.2% along its normal", "values": {"valence_offset_eV": -0.56, "conduction_offset_eV": 3.0, "work_of_separation_J_per_m2": 0.39, "shortest_distance_across_A": 2.95, "interface_dipole_eV": 0.68, "alignment": "straddling (type I), with the lower conduction edge in HfSe₃ and the higher valence edge in HfSe₃"}, "standard_errors": {"valence_offset_eV": 0.14, "conduction_offset_eV": 0.14, "shortest_distance_across_A": 0.03}, "definitions": {"valence_offset_eV": "The film's valence edge less the substrate's.", "conduction_offset_eV": "The film's conduction edge less the substrate's.", "work_of_separation_J_per_m2": "The energy to part the interface into two relaxed slabs, with the film still strained.", "shortest_distance_across_A": "The shortest distance between an atom of the substrate and one of the film.", "interface_dipole_eV": "How far joining raises the film's levels against the substrate's, from where a common vacuum level puts them.", "standard_errors": "Rough allowances for tied endings, a field in a slab, charge in r²SCAN's bands or a semimetal's gap on the k-mesh. They aren't statistical, and leave out the method's own error."}, "search": ["the learned potential PET-MAD, with D3's dispersion, relaxed 32 placings of 2 pairs of endings, and has a work of separation of 0.44 J/m² for this one", "HfSe₃ ends, before relaxing and in one cell of its face, in Se₂, Hf at 1.6 Å, Se at 2.6 Å", "AlGaN₂ ends, before relaxing and in one cell of its face, in Ga₂N₂, Al₂N₂ at 1.6 Å", "AlGaN₂'s indices are on its ordered cell's axes, and its (100) is the (11-20) face of its parent wurtzite"], "other_endings": ["in the same DFT with AlGaN₂ ending in Al₂N₂, Ga₂N₂ at 1.6 Å, which ranks 0.01 J/m² behind: valence offset −0.29 eV, conduction offset +3.27 eV, dipole +0.68 eV and work of separation 0.39 J/m², with a bare ionisation energy of 6.61 eV for AlGaN₂ and Al–Se nearest across (its joined cell's furthest atom, of Al, moved 0.30 Å)", "another pair of endings ties with the first, in this ranking or in the potential's alone, so its values could have come first"], "bonding": "shortest distance across 2.95 Å (Ga–Se, the film's atom first); contacts within 1.17 times their covalent radii and 0.7 Å of both atoms' shortest: none", "structure": {"cell_A": [[0.0, 5.377, 0.0], [-14.892, 0.0, 0.0], [0.0, 0.0, 60.48]], "symbols": "Se Se Hf Se Se Hf Se Se Se Se Hf Se Se Hf Se Se Se Se Hf Se Se Hf Se Se Se Se Hf Se Se Hf Se Se Se Se Hf Se Se Hf Se Se Se Se Hf Se Se Hf Se Se Se Se Hf Se Se Hf Se Se Se Se Hf Se Se Hf Se Se Se Se Hf Se Se Hf Se Se Se Se Hf Se Se Hf Se Se Se Se Hf Se Se Hf Se Se Se Se Hf Se Se Hf Se Se Al Al N N Ga Ga N N Al Al N N Ga Ga N N Al Al N N Ga Ga N N Al Al N N Ga Ga N N Al Al N N Ga Ga N N Al Al N N Ga Ga N N Al Al N N Ga Ga N N Al Al N N Ga Ga N N Al Al N N Ga Ga N N Al Al N N Ga Ga N N Al Al N N Ga Ga N N Al Al N N Ga Ga N N Al Al N N Ga Ga N N Al Al N N Ga Ga N N Al Al N N Ga Ga N N Al Al N N Ga Ga N N Al Al N N Ga Ga N N Al Al N N Ga Ga N N", "substrate_atoms": 96, "positions_from_the_learned_potential_A": [[-10.24, 5.16, 7.59], [-10.24, 2.14, 7.61], [-8.38, 0.96, 9.21], [-8.38, 3.65, 10.2], [-10.24, 0.96, 11.18], [-10.24, 3.65, 12.17], [-8.38, 2.45, 13.76], [-8.38, 4.82, 13.8], [-10.24, 1.01, 17.01], [-10.24, 3.38, 17.04], [-8.38, 2.18, 18.64], [-8.38, 4.88, 19.62], [-10.24, 2.18, 20.6], [-10.24, 4.88, 21.58], [-8.38, 3.68, 23.18], [-8.38, 0.67, 23.21], [-10.24, 2.24, 26.42], [-10.24, 4.61, 26.45], [-8.38, 3.42, 28.05], [-8.39, 0.7, 29.03], [-10.24, 3.37, 30.04], [-10.24, 0.63, 31.0], [-8.26, 4.98, 32.82], [-8.44, 1.92, 32.44], [-6.51, 5.16, 7.59], [-6.52, 2.14, 7.61], [-4.66, 0.96, 9.21], [-4.65, 3.65, 10.2], [-6.52, 0.96, 11.18], [-6.52, 3.65, 12.17], [-4.65, 2.45, 13.76], [-4.65, 4.82, 13.8], [-6.52, 1.01, 17.01], [-6.52, 3.38, 17.04], [-4.65, 2.18, 18.64], [-4.65, 4.88, 19.62], [-6.52, 2.18, 20.6], [-6.52, 4.88, 21.58], [-4.65, 3.68, 23.18], [-4.65, 0.67, 23.21], [-6.52, 2.24, 26.42], [-6.52, 4.61, 26.45], [-4.65, 3.42, 28.05], [-4.64, 0.74, 29.03], [-6.51, 3.4, 30.02], [-6.52, 0.7, 30.98], [-4.56, 4.91, 32.5], [-4.81, 1.86, 32.76], [-2.79, 5.16, 7.59], [-2.8, 2.14, 7.61], [-0.93, 0.96, 9.21], [-0.93, 3.65, 10.2], [-2.79, 0.96, 11.18], [-2.79, 3.65, 12.17], [-0.93, 2.45, 13.76], [-0.93, 4.82, 13.8], [-2.79, 1.01, 17.01], [-2.79, 3.38, 17.04], [-0.93, 2.18, 18.64], [-0.93, 4.88, 19.62], [-2.79, 2.18, 20.6], [-2.79, 4.88, 21.58], [-0.93, 3.68, 23.18], [-0.93, 0.67, 23.21], [-2.79, 2.24, 26.42], [-2.79, 4.61, 26.45], [-0.93, 3.42, 28.05], [-0.94, 0.75, 29.03], [-2.79, 3.45, 30.05], [-2.79, 0.82, 31.0], [-0.99, 4.9, 32.44], [-0.81, 1.84, 32.82], [-13.96, 5.16, 7.59], [-13.97, 2.14, 7.61], [-12.1, 0.96, 9.21], [-12.1, 3.65, 10.2], [-13.96, 0.96, 11.18], [-13.96, 3.65, 12.17], [-12.1, 2.45, 13.76], [-12.1, 4.82, 13.8], [-13.96, 1.01, 17.01], [-13.96, 3.38, 17.04], [-12.1, 2.18, 18.64], [-12.1, 4.88, 19.62], [-13.96, 2.18, 20.6], [-13.96, 4.88, 21.58], [-12.1, 3.68, 23.18], [-12.1, 0.67, 23.21], [-13.96, 2.24, 26.42], [-13.96, 4.61, 26.45], [-12.1, 3.42, 28.05], [-12.09, 0.71, 29.03], [-13.96, 3.42, 30.02], [-13.97, 0.75, 30.98], [-12.25, 4.96, 32.75], [-12.01, 1.91, 32.5], [-7.3, 1.45, 52.67], [-9.79, 5.37, 52.67], [-5.55, 1.62, 52.89], [-8.03, 5.21, 52.89], [-9.89, 2.51, 51.33], [-7.41, 4.31, 51.33], [-7.95, 2.47, 51.27], [-5.47, 4.35, 51.27], [-7.4, 1.61, 49.67], [-9.88, 5.21, 49.67], [-5.52, 1.6, 49.7], [-8.01, 5.22, 49.7], [-9.88, 2.5, 48.11], [-7.4, 4.32, 48.1], [-7.95, 2.47, 48.1], [-5.46, 4.35, 48.1], [-7.4, 1.62, 46.52], [-9.88, 5.2, 46.52], [-5.53, 1.59, 46.52], [-8.01, 5.23, 46.52], [-9.89, 2.5, 44.93], [-7.4, 4.32, 44.93], [-7.95, 2.46, 44.93], [-5.47, 4.36, 44.93], [-7.4, 1.62, 43.34], [-9.88, 5.2, 43.34], [-5.53, 1.59, 43.34], [-8.01, 5.23, 43.34], [-9.89, 2.5, 41.75], [-7.4, 4.32, 41.75], [-7.95, 2.46, 41.75], [-5.47, 4.36, 41.75], [-7.4, 1.62, 40.16], [-9.88, 5.21, 40.16], [-5.53, 1.59, 40.16], [-8.01, 5.23, 40.16], [-9.89, 2.51, 38.6], [-7.4, 4.31, 38.58], [-7.95, 2.46, 38.58], [-5.47, 4.36, 38.58], [-7.39, 1.61, 36.97], [-9.89, 5.22, 36.97], [-5.54, 1.59, 36.97], [-8.02, 5.24, 36.98], [-9.77, 2.68, 35.63], [-7.33, 4.21, 35.51], [-7.97, 2.47, 35.44], [-5.5, 4.35, 35.42], [-12.27, 1.45, 52.67], [-14.75, 5.37, 52.67], [-10.51, 1.62, 52.89], [-13.0, 5.21, 52.89], [-14.85, 2.51, 51.33], [-12.37, 4.31, 51.33], [-12.92, 2.47, 51.27], [-10.44, 4.35, 51.27], [-12.36, 1.61, 49.67], [-14.84, 5.21, 49.67], [-10.49, 1.6, 49.7], [-12.97, 5.22, 49.7], [-14.85, 2.5, 48.11], [-12.36, 4.32, 48.1], [-12.91, 2.47, 48.1], [-10.43, 4.35, 48.1], [-12.36, 1.62, 46.52], [-14.84, 5.2, 46.52], [-10.49, 1.59, 46.52], [-12.97, 5.23, 46.52], [-14.85, 2.5, 44.93], [-12.37, 4.32, 44.93], [-12.91, 2.46, 44.93], [-10.43, 4.36, 44.93], [-12.36, 1.62, 43.34], [-14.84, 5.2, 43.34], [-10.49, 1.59, 43.34], [-12.97, 5.23, 43.34], [-14.85, 2.5, 41.75], [-12.37, 4.32, 41.75], [-12.91, 2.46, 41.75], [-10.43, 4.36, 41.75], [-12.37, 1.62, 40.16], [-14.84, 5.21, 40.16], [-10.5, 1.59, 40.17], [-12.98, 5.23, 40.16], [-14.85, 2.51, 38.58], [-12.37, 4.31, 38.58], [-12.91, 2.46, 38.58], [-10.43, 4.36, 38.58], [-12.38, 1.62, 36.96], [-14.84, 5.21, 36.97], [-10.51, 1.59, 37.0], [-12.98, 5.23, 36.97], [-14.77, 2.61, 35.51], [-12.29, 4.2, 35.51], [-12.95, 2.47, 35.42], [-10.45, 4.37, 35.44], [-2.34, 1.45, 52.67], [-4.82, 5.37, 52.67], [-0.59, 1.62, 52.89], [-3.07, 5.21, 52.89], [-4.93, 2.51, 51.33], [-2.44, 4.31, 51.33], [-2.99, 2.47, 51.27], [-0.51, 4.35, 51.27], [-2.43, 1.61, 49.67], [-4.91, 5.21, 49.67], [-0.56, 1.6, 49.7], [-3.04, 5.22, 49.7], [-4.92, 2.5, 48.11], [-2.44, 4.32, 48.1], [-2.98, 2.47, 48.1], [-0.5, 4.35, 48.1], [-2.43, 1.62, 46.52], [-4.92, 5.2, 46.52], [-0.56, 1.59, 46.52], [-3.04, 5.23, 46.52], [-4.92, 2.5, 44.93], [-2.44, 4.32, 44.93], [-2.99, 2.46, 44.93], [-0.5, 4.36, 44.93], [-2.43, 1.62, 43.34], [-4.92, 5.2, 43.34], [-0.56, 1.59, 43.34], [-3.04, 5.23, 43.34], [-4.92, 2.5, 41.75], [-2.44, 4.32, 41.75], [-2.99, 2.46, 41.75], [-0.5, 4.36, 41.75], [-2.44, 1.62, 40.16], [-4.92, 5.2, 40.16], [-0.57, 1.59, 40.16], [-3.05, 5.23, 40.17], [-4.92, 2.51, 38.58], [-2.44, 4.31, 38.6], [-2.98, 2.46, 38.58], [-0.5, 4.36, 38.58], [-2.44, 1.6, 36.97], [-4.93, 5.21, 36.96], [-0.58, 1.58, 36.98], [-3.07, 5.23, 37.0], [-4.84, 2.62, 35.51], [-2.33, 4.15, 35.63], [-3.01, 2.46, 35.44], [-0.52, 4.36, 35.44]], "relaxed_positions_A": [[-10.24, 5.16, 7.59], [-10.24, 2.14, 7.61], [-8.38, 0.96, 9.21], [-8.38, 3.65, 10.2], [-10.24, 0.96, 11.18], [-10.24, 3.65, 12.17], [-8.38, 2.45, 13.76], [-8.38, 4.82, 13.8], [-10.24, 1.01, 17.01], [-10.24, 3.38, 17.04], [-8.38, 2.18, 18.64], [-8.38, 4.88, 19.62], [-10.24, 2.18, 20.6], [-10.24, 4.88, 21.58], [-8.38, 3.68, 23.18], [-8.38, 0.67, 23.21], [-10.24, 2.24, 26.42], [-10.24, 4.61, 26.45], [-8.38, 3.42, 28.05], [-8.38, 0.71, 29.02], [-10.24, 3.4, 30.03], [-10.24, 0.67, 31.0], [-8.31, 5.0, 32.79], [-8.41, 1.96, 32.44], [-6.51, 5.16, 7.59], [-6.52, 2.14, 7.61], [-4.66, 0.96, 9.21], [-4.65, 3.65, 10.2], [-6.52, 0.96, 11.18], [-6.52, 3.65, 12.17], [-4.65, 2.45, 13.76], [-4.65, 4.82, 13.8], [-6.52, 1.01, 17.01], [-6.52, 3.38, 17.04], [-4.65, 2.18, 18.64], [-4.65, 4.88, 19.62], [-6.52, 2.18, 20.6], [-6.52, 4.88, 21.58], [-4.65, 3.68, 23.18], [-4.65, 0.67, 23.21], [-6.52, 2.24, 26.42], [-6.52, 4.61, 26.45], [-4.65, 3.42, 28.05], [-4.65, 0.74, 29.03], [-6.52, 3.41, 30.02], [-6.52, 0.7, 30.99], [-4.59, 4.88, 32.5], [-4.77, 1.86, 32.72], [-2.79, 5.16, 7.59], [-2.8, 2.14, 7.61], [-0.93, 0.96, 9.21], [-0.93, 3.65, 10.2], [-2.79, 0.96, 11.18], [-2.79, 3.65, 12.17], [-0.93, 2.45, 13.76], [-0.93, 4.82, 13.8], [-2.79, 1.01, 17.01], [-2.79, 3.38, 17.04], [-0.93, 2.18, 18.64], [-0.93, 4.88, 19.62], [-2.79, 2.18, 20.6], [-2.79, 4.88, 21.58], [-0.93, 3.68, 23.18], [-0.93, 0.67, 23.21], [-2.79, 2.24, 26.42], [-2.79, 4.61, 26.45], [-0.93, 3.42, 28.05], [-0.94, 0.75, 29.02], [-2.79, 3.43, 30.03], [-2.79, 0.78, 31.0], [-0.96, 4.87, 32.44], [-0.87, 1.83, 32.79], [-13.96, 5.16, 7.59], [-13.97, 2.14, 7.61], [-12.1, 0.96, 9.21], [-12.1, 3.65, 10.2], [-13.96, 0.96, 11.18], [-13.96, 3.65, 12.17], [-12.1, 2.45, 13.76], [-12.1, 4.82, 13.8], [-13.96, 1.01, 17.01], [-13.96, 3.38, 17.04], [-12.1, 2.18, 18.64], [-12.1, 4.88, 19.62], [-13.96, 2.18, 20.6], [-13.96, 4.88, 21.58], [-12.1, 3.68, 23.18], [-12.1, 0.67, 23.21], [-13.96, 2.24, 26.42], [-13.96, 4.61, 26.45], [-12.1, 3.42, 28.05], [-12.09, 0.72, 29.03], [-13.96, 3.42, 30.02], [-13.97, 0.75, 30.99], [-12.21, 4.97, 32.72], [-12.03, 1.95, 32.5], [-7.3, 1.45, 52.71], [-9.78, 5.37, 52.71], [-5.54, 1.62, 52.93], [-8.02, 5.21, 52.93], [-9.88, 2.52, 51.37], [-7.4, 4.31, 51.37], [-7.95, 2.47, 51.31], [-5.47, 4.35, 51.32], [-7.39, 1.61, 49.72], [-9.87, 5.21, 49.72], [-5.52, 1.6, 49.74], [-8.0, 5.22, 49.74], [-9.87, 2.5, 48.15], [-7.39, 4.32, 48.15], [-7.94, 2.47, 48.14], [-5.46, 4.35, 48.14], [-7.39, 1.62, 46.56], [-9.87, 5.2, 46.56], [-5.52, 1.59, 46.56], [-8.0, 5.23, 46.56], [-9.88, 2.5, 44.97], [-7.4, 4.32, 44.97], [-7.94, 2.46, 44.97], [-5.46, 4.36, 44.97], [-7.39, 1.62, 43.38], [-9.87, 5.2, 43.38], [-5.52, 1.59, 43.38], [-8.0, 5.23, 43.38], [-9.88, 2.5, 41.79], [-7.4, 4.32, 41.79], [-7.94, 2.46, 41.79], [-5.46, 4.36, 41.79], [-7.4, 1.62, 40.2], [-9.88, 5.21, 40.2], [-5.53, 1.6, 40.2], [-8.01, 5.23, 40.2], [-9.88, 2.51, 38.63], [-7.4, 4.31, 38.62], [-7.94, 2.46, 38.62], [-5.46, 4.36, 38.61], [-7.4, 1.61, 37.0], [-9.89, 5.21, 37.0], [-5.54, 1.59, 37.01], [-8.02, 5.24, 37.02], [-9.78, 2.65, 35.64], [-7.32, 4.21, 35.56], [-7.96, 2.46, 35.47], [-5.5, 4.36, 35.46], [-12.26, 1.45, 52.71], [-14.74, 5.37, 52.71], [-10.51, 1.62, 52.93], [-12.99, 5.21, 52.93], [-14.85, 2.52, 51.37], [-12.36, 4.31, 51.37], [-12.91, 2.47, 51.31], [-10.43, 4.35, 51.32], [-12.35, 1.61, 49.72], [-14.83, 5.21, 49.72], [-10.48, 1.6, 49.74], [-12.96, 5.22, 49.74], [-14.84, 2.5, 48.15], [-12.36, 4.32, 48.15], [-12.9, 2.47, 48.14], [-10.42, 4.35, 48.14], [-12.35, 1.62, 46.56], [-14.84, 5.2, 46.56], [-10.48, 1.59, 46.56], [-12.96, 5.23, 46.56], [-14.84, 2.5, 44.97], [-12.36, 4.32, 44.97], [-12.91, 2.46, 44.97], [-10.42, 4.36, 44.97], [-12.35, 1.62, 43.38], [-14.84, 5.2, 43.38], [-10.48, 1.59, 43.38], [-12.96, 5.23, 43.38], [-14.84, 2.5, 41.79], [-12.36, 4.32, 41.79], [-12.91, 2.46, 41.79], [-10.42, 4.36, 41.79], [-12.36, 1.62, 40.2], [-14.84, 5.21, 40.2], [-10.5, 1.59, 40.21], [-12.97, 5.23, 40.2], [-14.84, 2.51, 38.62], [-12.36, 4.31, 38.62], [-12.91, 2.46, 38.61], [-10.42, 4.36, 38.62], [-12.38, 1.61, 36.99], [-14.84, 5.21, 37.0], [-10.51, 1.58, 37.03], [-12.98, 5.23, 37.01], [-14.77, 2.62, 35.56], [-12.28, 4.2, 35.57], [-12.94, 2.47, 35.46], [-10.44, 4.35, 35.47], [-2.33, 1.45, 52.71], [-4.82, 5.37, 52.71], [-0.58, 1.62, 52.93], [-3.06, 5.21, 52.93], [-4.92, 2.52, 51.37], [-2.43, 4.31, 51.37], [-2.98, 2.47, 51.31], [-0.5, 4.35, 51.32], [-2.42, 1.61, 49.72], [-4.9, 5.21, 49.72], [-0.55, 1.6, 49.74], [-3.03, 5.22, 49.74], [-4.91, 2.5, 48.15], [-2.43, 4.32, 48.15], [-2.97, 2.47, 48.14], [-0.49, 4.35, 48.14], [-2.42, 1.62, 46.56], [-4.91, 5.2, 46.56], [-0.55, 1.59, 46.56], [-3.04, 5.23, 46.56], [-4.91, 2.5, 44.97], [-2.43, 4.32, 44.97], [-2.98, 2.46, 44.97], [-0.5, 4.36, 44.97], [-2.42, 1.62, 43.38], [-4.91, 5.2, 43.38], [-0.55, 1.59, 43.38], [-3.04, 5.23, 43.38], [-4.91, 2.5, 41.79], [-2.43, 4.32, 41.79], [-2.98, 2.46, 41.79], [-0.5, 4.36, 41.79], [-2.43, 1.62, 40.2], [-4.92, 5.21, 40.2], [-0.56, 1.59, 40.2], [-3.05, 5.23, 40.21], [-4.91, 2.51, 38.62], [-2.43, 4.32, 38.63], [-2.98, 2.46, 38.62], [-0.5, 4.36, 38.62], [-2.44, 1.61, 37.0], [-4.93, 5.21, 36.99], [-0.58, 1.59, 37.02], [-3.07, 5.24, 37.03], [-4.83, 2.63, 35.57], [-2.33, 4.18, 35.64], [-3.0, 2.47, 35.47], [-0.52, 4.36, 35.47]], "largest_force_eV_per_A": 0.035}, "run_times": ["structure search with the learned potential PET-MAD and D3 (240 atoms): 852 s on 16 vCPUs (AMD EPYC).", "r²SCAN+rVV10 potentials and edges of a bulk crystal in our DFT code, 2 runs (8 atoms): 5 to 6 s each on 16 vCPUs (AMD EPYC).", "HSE06 band edges of a bulk crystal in our DFT code, 2 runs (8 atoms): 7 to 15 s each on 16 vCPUs (AMD EPYC).", "r²SCAN+rVV10 relaxation of a slab in our DFT code, 5 runs (96 to 240 atoms): 196 to 2,986 s each on 16 vCPUs (Intel Xeon).", "r²SCAN+rVV10 single point of a slab in our DFT code, 5 runs (96 to 240 atoms): 66 to 690 s each on 16 vCPUs (AMD EPYC, Intel Xeon)."]}